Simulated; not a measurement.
{"material": "P4₁2₁2 Ti₅Si₄(001) on P2₁/c La₂SiO₅(010)", "family": "metals on semiconductors and insulators", "design": {"substrate": "La2SiO5", "film": "Ti5Si4", "fit": 1}, "method": "One abrupt interface between two stoichiometric slabs in vacuum, at 0 K, with the film strained to the substrate. Indices are on the axes of each space group's standard setting. Each crystal was relaxed beforehand in r²SCAN+rVV10 in VASP. The learned potential PET-MAD ranked its faces and endings, and with D3 chose the arrangement, and but for magnetic metals and some other magnets set the film's thinning and inner displacements and each slab's far face, which DFT holds as they are. r²SCAN+rVV10 in our DFT code (PAW, 480 eV, dipole correction) relaxed up to 6 Å on each side of the interface, and the same atoms of each slab alone, for up to three pairs of endings. The values are those of the pair with the highest work of separation less the cost of its two cuts, which is the potential's less what the bare slabs gain in DFT. Band edges are those of the unstrained bulk crystals in HSE06, plus any spin–orbit shift from r²SCAN in VASP, lined up by the atoms' potentials in each slab's middle, and followed to the interface along any field there.", "check_against_measurements": {"summary": "The barriers were compared with published measurements on 249 pairs, whatever face was measured and with a pair's two barriers related by its measured gap, and were 0.45 eV off for electrons and 0.53 for holes (root mean square), with the largest misses on wide gaps. Their differences between two substrates under one metal beat predicting none, though for electrons only narrowly without the gaps of over 5 eV, but those between two metals on one substrate didn't: they were 0.44 eV off against 0.38, though 70% of those measured at 0.2 eV or more had the right sign. The works were compared with those of 62 pairs, mostly from liquid drops on ceramics or glass and then raised by 28% (the median by which the solid metals' calculated surface energies exceed their liquids' measured surface tensions), and were 0.76 J/m² too high on average, most of all on nitrides, SiC and diamond, and their differences were worse than predicting none (1.04 against 0.54 J/m²). The dipole is unchecked. Where two metals' barriers were calculated to differ by 0.65 eV or more, the measured difference was typically a third of that, so a ranking of metals is the calculation's, and may not hold in real contacts. The 25 electron barriers that were calculated at 0.6 eV or less, with 1.5 eV or more for holes, were 0.5 eV too low on average. About a fifth of the library was added after this comparison: most of its magnets, ordered alloys and semimetals, every crystal of over 24 atoms, and those with Pr, Nd or a noble gas. Eleven electron barriers with those metals, seven of them Cr's, were then 0.77 eV off, or 0.43 without Cr on BN, which was 2.2 eV too low. Three more were stopped unfinished.", "properties": {"electron barrier": {"bar": "missed, with an error in a change of substrate of 0.63 eV, against a bar of 0.40 and 1.31 for predicting no change", "least_change_taken_as_resolved": "0.65 eV"}, "hole barrier": {"bar": "missed, with an error in a change of substrate of 0.80 eV, against a bar of 0.40 and 1.71 for predicting no change", "least_change_taken_as_resolved": "0.8 eV"}}, "failed": {"a barrier's change between two metals on one substrate": "an error of 0.44 eV, against a bar of 0.40 and 0.38 for predicting no change", "work of separation": "an error in a change of 1.04 J/m², against a bar of 0.45 and 0.54 for predicting no change"}}, "known_limit": "Against measurements of liquid metals on crystals with a gap, this method's works of separation did worse than predicting no change. They are those of ideal, clean faces, and can be many times the measured ones, above all on diamond, SiC and nitrides.", "warnings": ["Only those faces of La₂SiO₅ that have small cells were tried, so it may have one of lower energy.", "Only those faces of Ti₅Si₄ that have small cells were tried, so it may have one of lower energy.", "Nothing tests how far the two crystals would react in time, or whether this interface could be grown. Other faces, endings or oxygen contents can give very different values."], "substrate": {"formula": "La2SiO5", "space_group": "P2_1/c", "lattice_lengths_A": [9.279, 7.502, 7.012], "face": "(010)", "cells_in_the_ending": 1, "outer_planes_before_relaxing": "O, La₂O₂ at 0.8 Å, SiO at 1.3 Å, O at 1.6 Å", "on_the_relaxed_bare_face": "each element's outermost atom lies at a depth of 0.0 Å for O, 0.9 Å for La and 1.2 Å for Si", "hse06_gap_eV": 6.24, "r2scan_rvv10_gap_without_spin_orbit_coupling_eV": 5.07, "spin_orbit_coupling_included": true, "bare_ionisation_energy_eV": 6.88, "bare_electron_affinity_eV": 0.64}, "film": {"formula": "Ti5Si4", "space_group": "P4_12_12", "lattice_lengths_A": [6.679, 6.679, 12.144], "face": "(001)", "cells_in_the_ending": 1, "outer_planes_before_relaxing": "Ti, Ti at 0.4 Å, Si₂ at 0.9 Å, Ti₂ at 1.5 Å", "on_the_relaxed_bare_face": "each element's outermost atom lies at a depth of 0.0 Å for Ti and 0.4 Å for Si", "note": "The lattice lengths are the unstrained crystal's, and the bare levels the strained film's.", "bare_work_function_eV": 3.64}, "fit": "4 cells of Ti₅Si₄(001) on 3 of La₂SiO₅(010), with [110] along [101], in 185.0 Å² and 384 atoms; the film is strained by +4.3% and −0.6% in the plane and −0.7% along its normal", "values": {"electron_barrier_eV": 1.85, "hole_barrier_eV": 4.39, "work_of_separation_J_per_m2": 1.49, "shortest_distance_across_A": 1.87, "interface_dipole_eV": 1.16}, "standard_errors": {}, "definitions": {"electron_barrier_eV": "The substrate's conduction edge less the Fermi level.", "hole_barrier_eV": "The Fermi level less the substrate's valence edge.", "work_of_separation_J_per_m2": "The energy to part the interface into two relaxed slabs, with the film still strained.", "shortest_distance_across_A": "The shortest distance between an atom of the substrate and one of the film.", "interface_dipole_eV": "How far joining raises the film's levels against the substrate's, from where a common vacuum level puts them."}, "search": ["the learned potential PET-MAD, with D3's dispersion, relaxed 48 placings of 3 pairs of endings, and has a work of separation of 1.67 J/m² for this one", "La₂SiO₅ ends, before relaxing and in one cell of its face, in O, La₂O₂ at 0.8 Å, SiO at 1.3 Å, O at 1.6 Å", "Ti₅Si₄ ends, before relaxing and in one cell of its face, in Ti, Ti at 0.4 Å, Si₂ at 0.9 Å, Ti₂ at 1.5 Å", "Ti₅Si₄ is chiral, and the search may have laid it in either hand"], "other_endings": ["in the same DFT with Ti₅Si₄ ending in Ti, Si₂ at 0.5 Å, Ti₂ at 1.1 Å, Si₂ at 1.8 Å, which ranks 0.25 J/m² behind: electron barrier 2.19 eV, hole barrier 4.05 eV, dipole +1.58 eV and work of separation 1.23 J/m², with a bare work function of 4.41 eV for Ti₅Si₄ and Ti–O nearest across (its joined cell's furthest atom, of O, moved 1.26 Å; less sure, for a rearranged joined cell)", "in the same DFT with Ti₅Si₄ ending in Si, Ti at 0.4 Å, Ti at 0.8 Å, Ti at 1.2 Å (the cut goes through a plane of Si₂, and leaves it partly filled, with Si), which ranks 0.35 J/m² behind: electron barrier 1.94 eV, hole barrier 4.30 eV, dipole +1.44 eV and work of separation 1.26 J/m², with a bare work function of 4.02 eV for Ti₅Si₄ and Ti–O nearest across (its joined cell's furthest atom, of O, moved 1.62 Å; less sure, for a rearranged joined cell)"], "bonding": "shortest distance across 1.87 Å (Ti–O, the film's atom first); contacts within 1.17 times their covalent radii and 0.7 Å of both atoms' shortest: Ti–O 7.0 per nm² at 1.87–2.39 Å, Si–La 5.9 per nm² at 2.98–3.64 Å, Ti–La 2.7 per nm² at 3.36–3.94 Å", "structure": {"cell_A": [[4.05, 8.794, 0.0], [-16.985, 8.794, 0.0], [0.0, 0.0, 44.8]], "symbols": "O La O O La Si O O O O Si La O O La O O La O O La Si O O O O Si La O O La O O La O O La Si O O O O Si La O O La O O La O O La Si O O O O Si La O O La O O La O O La Si O O O O Si La O O La O O La O O La Si O O O O Si La O O La O O La O O La Si O O O O Si La O O La O O La O O La Si O O O O Si La O O La O O La O O La Si O O O O Si La O O La O O La O O La Si O O O O Si La O O La O O La O O La Si O O O O Si La O O La O O La O O La Si O O O O Si La O O La O O La O O La Si O O O O Si La O O La O O La O O La Si O O O O Si La O O La O O La O O La Si O O O O Si La O O La O Ti Si Si Ti Ti Si Si Ti Ti Ti Si Si Ti Ti Si Si Ti Ti Ti Si Si Ti Ti Si Si Ti Ti Ti Si Si Ti Ti Si Si Ti Ti Ti Si Si Ti Ti Si Si Ti Ti Ti Si Si Ti Ti Si Si Ti Ti Ti Si Si Ti Ti Si Si Ti Ti Ti Si Si Ti Ti Si Si Ti Ti Ti Si Si Ti Ti Si Si Ti Ti Ti Si Si Ti Ti Si Si Ti Ti Ti Si Si Ti Ti Si Si Ti Ti Ti Si Si Ti Ti Si Si Ti Ti Ti Si Si Ti Ti Si Si Ti Ti Ti Si Si Ti Ti Si Si Ti Ti Ti Si Si Ti Ti Si Si Ti Ti Ti Si Si Ti Ti Si Si Ti Ti", "substrate_atoms": 240, "positions_from_the_learned_potential_A": [[-10.25, 12.53, 7.1], [-9.06, 14.27, 8.14], [-3.14, 9.87, 7.88], [-13.0, 7.81, 7.89], [-15.13, 8.63, 7.94], [-10.35, 11.44, 8.25], [-11.22, 15.09, 8.33], [-6.71, 14.22, 8.68], [-9.17, 11.93, 9.31], [-4.68, 11.42, 9.25], [-9.47, 6.11, 9.4], [-4.81, 8.94, 9.58], [-7.18, 9.73, 9.7], [-12.64, 16.5, 9.81], [-6.88, 12.19, 10.09], [-9.12, 5.21, 10.7], [-8.64, 14.05, 10.74], [-10.45, 12.19, 11.46], [-13.08, 7.77, 11.59], [-3.63, 9.79, 11.62], [-8.4, 8.87, 11.64], [-8.85, 15.0, 12.02], [-8.26, 11.36, 12.07], [-5.78, 11.99, 12.33], [-10.1, 14.38, 12.87], [-11.68, 6.22, 13.12], [-7.06, 11.42, 13.18], [-11.58, 8.69, 13.53], [-12.28, 16.59, 13.54], [-6.86, 9.84, 13.59], [-9.48, 5.37, 13.75], [-7.3, 12.38, 14.45], [-10.8, 12.38, 14.49], [-8.93, 14.17, 15.19], [-3.36, 9.84, 15.35], [-12.82, 7.8, 15.4], [-15.08, 8.69, 15.41], [-10.56, 11.42, 15.76], [-11.13, 15.01, 15.81], [-10.65, 5.59, 16.06], [-9.3, 12.0, 16.62], [-4.77, 11.37, 16.87], [-9.38, 6.17, 16.93], [-4.86, 8.9, 17.28], [-7.13, 9.79, 17.29], [-12.54, 16.54, 17.34], [-6.96, 12.22, 17.5], [-9.14, 5.21, 18.2], [-8.6, 14.01, 18.24], [-10.47, 12.22, 18.94], [-13.09, 7.74, 19.1], [-3.62, 9.79, 19.15], [-8.37, 8.9, 19.16], [-8.84, 14.96, 19.51], [-8.27, 11.37, 19.56], [-5.79, 12.0, 19.81], [-10.11, 14.37, 20.38], [-11.71, 6.19, 20.65], [-7.06, 11.41, 20.65], [-11.54, 8.77, 21.11], [-12.33, 16.56, 20.99], [-6.79, 9.85, 21.05], [-9.47, 5.48, 21.05], [-7.35, 12.31, 21.96], [-10.93, 12.55, 22.39], [-9.02, 14.12, 22.61], [-2.79, 10.31, 22.48], [-12.88, 7.63, 22.89], [-15.1, 8.61, 22.77], [-10.63, 11.23, 23.29], [-11.31, 15.08, 23.27], [-10.61, 5.67, 23.42], [-9.66, 11.62, 24.57], [-4.39, 10.83, 24.5], [-9.29, 6.37, 24.1], [-5.39, 8.82, 25.25], [-7.29, 10.22, 24.68], [-12.43, 16.18, 25.39], [-6.22, 12.23, 24.26], [-8.67, 5.33, 25.21], [-0.28, 3.74, 7.1], [0.92, 5.48, 8.14], [-10.16, 9.87, 7.88], [1.03, 7.81, 7.89], [-1.1, 8.63, 7.94], [-0.38, 2.65, 8.25], [-1.25, 6.3, 8.33], [-13.72, 14.22, 8.68], [0.81, 3.13, 9.31], [-11.69, 11.42, 9.25], [-12.43, 14.9, 9.4], [-11.83, 8.94, 9.58], [-14.19, 9.73, 9.7], [-2.66, 7.7, 9.81], [-13.89, 12.19, 10.09], [-12.08, 14.01, 10.7], [1.33, 5.25, 10.74], [-0.47, 3.4, 11.46], [0.95, 7.77, 11.59], [-10.64, 9.79, 11.62], [-15.41, 8.87, 11.64], [1.12, 6.2, 12.02], [-15.27, 11.36, 12.07], [-12.79, 11.99, 12.33], [-0.13, 5.59, 12.87], [2.35, 6.22, 13.12], [-14.07, 11.42, 13.18], [2.44, 8.69, 13.53], [-2.3, 7.8, 13.54], [-13.87, 9.84, 13.59], [-12.44, 14.17, 13.75], [-14.31, 12.38, 14.45], [-0.83, 3.58, 14.49], [1.04, 5.37, 15.19], [-10.37, 9.84, 15.35], [1.2, 7.8, 15.4], [-1.06, 8.69, 15.41], [-0.59, 2.63, 15.76], [-1.16, 6.22, 15.81], [-13.61, 14.38, 16.06], [0.67, 3.2, 16.62], [-11.78, 11.37, 16.87], [-12.34, 14.96, 16.93], [-11.87, 8.9, 17.28], [-14.14, 9.79, 17.29], [-2.57, 7.74, 17.34], [-13.98, 12.22, 17.5], [-12.11, 14.01, 18.2], [1.37, 5.21, 18.24], [-0.5, 3.42, 18.94], [0.94, 7.74, 19.1], [-10.63, 9.79, 19.15], [-15.38, 8.9, 19.16], [1.13, 6.17, 19.51], [-15.28, 11.37, 19.56], [-12.8, 12.0, 19.81], [-0.12, 5.53, 20.4], [2.32, 6.22, 20.65], [-14.07, 11.43, 20.67], [2.39, 8.73, 21.0], [-2.29, 7.81, 21.13], [-13.89, 9.87, 21.1], [-12.48, 14.19, 21.19], [-14.23, 12.44, 21.92], [-1.16, 3.58, 22.51], [0.95, 5.34, 22.7], [-9.91, 10.17, 22.28], [1.13, 7.74, 22.83], [-1.03, 8.8, 23.06], [-0.51, 2.5, 23.52], [-1.31, 6.41, 23.37], [-13.83, 14.6, 23.77], [0.96, 3.08, 23.84], [-11.97, 10.47, 23.8], [-12.36, 14.8, 24.49], [-12.03, 8.23, 25.04], [-14.25, 9.4, 24.75], [-3.03, 7.9, 24.8], [-13.83, 11.78, 24.59], [-12.06, 13.38, 25.21], [-3.24, 12.53, 7.1], [-6.09, 5.48, 8.14], [-0.18, 1.08, 7.88], [-5.99, 7.81, 7.89], [-8.11, 8.63, 7.94], [-3.34, 11.44, 8.25], [-8.26, 6.3, 8.33], [-3.75, 5.42, 8.68], [-2.16, 11.93, 9.31], [-1.72, 2.62, 9.25], [-2.46, 6.11, 9.4], [2.2, 8.94, 9.58], [-0.17, 9.73, 9.7], [-9.67, 7.7, 9.81], [-3.92, 3.39, 10.09], [-2.1, 5.21, 10.7], [-5.68, 5.25, 10.74], [-3.44, 12.19, 11.46], [-6.06, 7.77, 11.59], [-0.67, 1.0, 11.62], [-1.39, 8.87, 11.64], [-5.89, 6.2, 12.02], [-1.24, 11.36, 12.07], [-2.82, 3.19, 12.33], [-7.14, 5.59, 12.87], [-4.66, 6.22, 13.12], [-4.1, 2.63, 13.18], [-4.57, 8.69, 13.53], [-9.31, 7.8, 13.54], [0.15, 9.84, 13.59], [-2.47, 5.37, 13.75], [-4.34, 3.58, 14.45], [-3.79, 12.38, 14.49], [-5.97, 5.37, 15.19], [-0.39, 1.05, 15.35], [-5.81, 7.8, 15.4], [-8.07, 8.69, 15.41], [-3.55, 11.42, 15.76], [-8.17, 6.22, 15.81], [-3.64, 5.59, 16.06], [-2.29, 12.0, 16.62], [-1.8, 2.58, 16.87], [-2.37, 6.17, 16.93], [2.15, 8.9, 17.28], [-0.12, 9.79, 17.29], [-9.58, 7.74, 17.34], [-4.0, 3.42, 17.5], [-2.13, 5.21, 18.2], [-5.64, 5.21, 18.24], [-3.46, 12.22, 18.94], [-6.07, 7.74, 19.1], [-0.66, 0.99, 19.15], [-1.36, 8.9, 19.16], [-5.88, 6.17, 19.51], [-1.26, 11.37, 19.56], [-2.83, 3.2, 19.81], [-7.1, 5.52, 20.39], [-4.67, 6.28, 20.65], [-4.12, 2.66, 20.68], [-4.45, 8.8, 21.15], [-9.38, 7.8, 20.95], [0.15, 9.9, 21.15], [-2.5, 5.38, 21.3], [-4.39, 3.68, 21.88], [-4.21, 12.54, 22.56], [-5.93, 5.51, 22.69], [-0.42, 0.97, 22.89], [-5.71, 7.9, 23.08], [-8.07, 8.87, 22.86], [-3.34, 11.48, 23.44], [-8.14, 6.47, 22.97], [-3.65, 5.39, 23.81], [-6.25, 3.58, 24.27], [-1.37, 2.2, 24.92], [-2.54, 6.37, 24.45], [2.33, 8.45, 24.68], [0.18, 9.49, 25.14], [-9.73, 7.86, 24.47], [-3.75, 3.08, 25.18], [-1.83, 5.94, 25.86], [-3.76, 3.01, 37.59], [-2.61, 5.39, 37.7], [-15.54, 11.65, 37.29], [-4.81, 6.28, 36.86], [-0.61, 4.15, 36.8], [-1.93, 2.11, 36.18], [0.77, 6.18, 36.11], [-1.68, 7.4, 35.83], [-3.02, 4.55, 35.3], [-0.28, 10.56, 34.86], [2.28, 9.15, 34.55], [-0.6, 5.19, 34.39], [-1.25, 2.84, 33.84], [-5.46, 5.04, 33.78], [-15.9, 10.87, 33.27], [-3.55, 3.46, 33.05], [-2.33, 6.1, 32.69], [1.16, 9.72, 32.32], [0.63, 4.52, 31.93], [-0.61, 1.95, 31.56], [-4.44, 4.95, 31.36], [-15.24, 10.11, 30.85], [-2.5, 3.43, 30.73], [-1.13, 5.47, 30.26], [0.06, 10.24, 29.98], [2.62, 9.09, 29.76], [-0.1, 3.08, 29.3], [1.22, 5.9, 29.0], [-1.15, 7.27, 28.62], [-2.58, 2.49, 28.3], [-1.9, 4.91, 27.79], [-14.73, 11.35, 27.88], [-4.42, 5.48, 27.12], [0.58, 4.22, 27.01], [-0.61, 1.85, 26.85], [-0.04, 6.56, 26.5], [-12.25, 7.41, 37.59], [-11.11, 9.79, 37.7], [-7.05, 7.25, 37.29], [-13.3, 10.67, 36.86], [-9.11, 8.55, 36.8], [-10.42, 6.51, 36.18], [-7.72, 10.57, 36.11], [-10.18, 11.8, 35.83], [-11.52, 8.95, 35.3], [-8.77, 14.95, 34.86], [-6.21, 13.55, 34.55], [-9.09, 9.59, 34.39], [-9.74, 7.24, 33.84], [-13.95, 9.44, 33.78], [-7.4, 6.48, 33.27], [-12.04, 7.85, 33.05], [-10.82, 10.5, 32.69], [-7.33, 14.11, 32.32], [-7.87, 8.91, 31.93], [-9.11, 6.33, 31.56], [-12.93, 9.37, 31.36], [-6.74, 5.69, 30.87], [-10.96, 7.87, 30.76], [-9.59, 9.91, 30.25], [-8.42, 14.71, 30.05], [-5.91, 13.41, 29.74], [-8.61, 7.42, 29.31], [-7.26, 10.25, 28.91], [-9.66, 11.63, 28.48], [-11.07, 6.92, 28.35], [-10.36, 9.3, 27.89], [-6.29, 6.92, 27.83], [-12.62, 10.21, 27.3], [-8.1, 8.49, 27.05], [-9.34, 5.61, 27.07], [-8.62, 10.9, 26.08], [-5.98, 9.61, 37.59], [-4.84, 11.99, 37.7], [-0.78, 9.45, 37.29], [-7.03, 12.87, 36.86], [-2.84, 10.75, 36.8], [-4.15, 8.7, 36.18], [-5.5, 3.98, 36.11], [-7.96, 5.2, 35.83], [-5.25, 11.14, 35.3], [-6.55, 8.36, 34.86], [-3.99, 6.95, 34.55], [-2.82, 11.79, 34.39], [-3.47, 9.44, 33.84], [-7.68, 11.64, 33.78], [-1.13, 8.68, 33.27], [-5.77, 10.05, 33.05], [-4.55, 12.69, 32.69], [-5.11, 7.52, 32.32], [-1.59, 11.11, 31.93], [-2.84, 8.51, 31.53], [-6.67, 11.53, 31.37], [-0.46, 7.89, 30.91], [-4.7, 10.01, 30.74], [-3.36, 12.05, 30.29], [-6.19, 8.04, 30.08], [-3.62, 6.76, 29.68], [-2.33, 9.6, 29.25], [-5.09, 3.71, 28.91], [-7.56, 4.95, 28.6], [-4.72, 8.92, 28.36], [-4.22, 11.4, 27.93], [0.02, 9.3, 27.38], [-6.51, 12.11, 27.29], [-1.96, 10.86, 27.06], [-2.87, 7.69, 26.92], [-6.78, 4.36, 26.22], [-14.47, 14.01, 37.59], [-13.33, 16.39, 37.7], [-9.27, 13.85, 37.29], [1.46, 8.47, 36.86], [-11.33, 15.14, 36.8], [-12.64, 13.1, 36.18], [-13.99, 8.37, 36.11], [-16.45, 9.6, 35.83], [-13.74, 15.54, 35.3], [-15.04, 12.76, 34.86], [-12.48, 11.35, 34.55], [-11.31, 16.19, 34.39], [-11.96, 13.83, 33.84], [0.82, 7.24, 33.78], [-9.62, 13.07, 33.27], [-14.26, 14.45, 33.05], [-13.05, 17.09, 32.69], [-13.61, 11.91, 32.32], [-10.09, 15.51, 31.93], [-11.3, 12.94, 31.54], [1.85, 7.17, 31.37], [-8.94, 12.34, 30.83], [-13.16, 14.44, 30.78], [-11.84, 16.47, 30.2], [-14.67, 12.47, 30.11], [-12.08, 11.25, 29.75], [-10.78, 14.06, 29.23], [-13.53, 8.24, 28.88], [-16.1, 9.41, 28.54], [-13.22, 13.42, 28.43], [-12.63, 15.8, 27.71], [-8.39, 13.65, 27.71], [2.03, 7.87, 27.53], [-10.1, 15.3, 26.98], [-11.37, 12.59, 26.88], [-15.1, 8.82, 26.3]], "relaxed_positions_A": [[-10.25, 12.53, 7.1], [-9.06, 14.27, 8.14], [-3.14, 9.87, 7.88], [-13.0, 7.81, 7.89], [-15.13, 8.63, 7.94], [-10.35, 11.44, 8.25], [-11.22, 15.09, 8.33], [-6.71, 14.22, 8.68], [-9.17, 11.93, 9.31], [-4.68, 11.42, 9.25], [-9.47, 6.11, 9.4], [-4.81, 8.94, 9.58], [-7.18, 9.73, 9.7], [-12.64, 16.5, 9.81], [-6.88, 12.19, 10.09], [-9.12, 5.21, 10.7], [-8.64, 14.05, 10.74], [-10.45, 12.19, 11.46], [-13.08, 7.77, 11.59], [-3.63, 9.79, 11.62], [-8.4, 8.87, 11.64], [-8.85, 15.0, 12.02], [-8.26, 11.36, 12.07], [-5.78, 11.99, 12.33], [-10.1, 14.38, 12.87], [-11.68, 6.22, 13.12], [-7.06, 11.42, 13.18], [-11.58, 8.69, 13.53], [-12.28, 16.59, 13.54], [-6.86, 9.84, 13.59], [-9.48, 5.37, 13.75], [-7.3, 12.38, 14.45], [-10.8, 12.38, 14.49], [-8.93, 14.17, 15.19], [-3.36, 9.84, 15.35], [-12.82, 7.8, 15.4], [-15.08, 8.69, 15.41], [-10.56, 11.42, 15.76], [-11.13, 15.01, 15.81], [-10.65, 5.59, 16.06], [-9.3, 12.0, 16.62], [-4.77, 11.37, 16.87], [-9.38, 6.17, 16.93], [-4.86, 8.9, 17.28], [-7.13, 9.79, 17.29], [-12.54, 16.54, 17.34], [-6.96, 12.22, 17.5], [-9.14, 5.21, 18.2], [-8.6, 14.01, 18.24], [-10.47, 12.22, 18.94], [-13.09, 7.74, 19.1], [-3.62, 9.79, 19.15], [-8.37, 8.9, 19.16], [-8.84, 14.96, 19.51], [-8.27, 11.37, 19.56], [-5.79, 12.0, 19.81], [-10.11, 14.35, 20.37], [-11.71, 6.2, 20.65], [-7.06, 11.41, 20.66], [-11.56, 8.74, 21.13], [-12.31, 16.6, 21.0], [-6.79, 9.85, 21.06], [-9.47, 5.47, 21.09], [-7.34, 12.31, 21.97], [-10.87, 12.54, 22.32], [-9.02, 14.13, 22.67], [-2.81, 10.31, 22.42], [-12.86, 7.69, 22.95], [-15.1, 8.63, 22.86], [-10.62, 11.28, 23.32], [-11.27, 15.04, 23.23], [-10.61, 5.66, 23.43], [-9.56, 11.71, 24.51], [-4.45, 10.81, 24.38], [-9.31, 6.35, 24.14], [-5.38, 8.81, 25.28], [-7.3, 10.18, 24.72], [-12.4, 16.34, 25.13], [-6.27, 12.21, 24.29], [-8.74, 5.29, 25.25], [-0.28, 3.74, 7.1], [0.92, 5.48, 8.14], [-10.16, 9.87, 7.88], [1.03, 7.81, 7.89], [-1.1, 8.63, 7.94], [-0.38, 2.65, 8.25], [-1.25, 6.3, 8.33], [-13.72, 14.22, 8.68], [0.81, 3.13, 9.31], [-11.69, 11.42, 9.25], [-12.43, 14.9, 9.4], [-11.83, 8.94, 9.58], [-14.19, 9.73, 9.7], [-2.66, 7.7, 9.81], [-13.89, 12.19, 10.09], [-12.08, 14.01, 10.7], [1.33, 5.25, 10.74], [-0.47, 3.4, 11.46], [0.95, 7.77, 11.59], [-10.64, 9.79, 11.62], [-15.41, 8.87, 11.64], [1.12, 6.2, 12.02], [-15.27, 11.36, 12.07], [-12.79, 11.99, 12.33], [-0.13, 5.59, 12.87], [2.35, 6.22, 13.12], [-14.07, 11.42, 13.18], [2.44, 8.69, 13.53], [-2.3, 7.8, 13.54], [-13.87, 9.84, 13.59], [-12.44, 14.17, 13.75], [-14.31, 12.38, 14.45], [-0.83, 3.58, 14.49], [1.04, 5.37, 15.19], [-10.37, 9.84, 15.35], [1.2, 7.8, 15.4], [-1.06, 8.69, 15.41], [-0.59, 2.63, 15.76], [-1.16, 6.22, 15.81], [-13.61, 14.38, 16.06], [0.67, 3.2, 16.62], [-11.78, 11.37, 16.87], [-12.34, 14.96, 16.93], [-11.87, 8.9, 17.28], [-14.14, 9.79, 17.29], [-2.57, 7.74, 17.34], [-13.98, 12.22, 17.5], [-12.11, 14.01, 18.2], [1.37, 5.21, 18.24], [-0.5, 3.42, 18.94], [0.94, 7.74, 19.1], [-10.63, 9.79, 19.15], [-15.38, 8.9, 19.16], [1.13, 6.17, 19.51], [-15.28, 11.37, 19.56], [-12.8, 12.0, 19.81], [-0.12, 5.5, 20.39], [2.33, 6.22, 20.62], [-14.06, 11.43, 20.68], [2.39, 8.72, 21.02], [-2.31, 7.77, 21.06], [-13.9, 9.86, 21.11], [-12.48, 14.18, 21.21], [-14.23, 12.46, 21.9], [-1.2, 3.61, 22.6], [0.97, 5.31, 22.66], [-10.01, 10.09, 22.37], [1.15, 7.67, 22.8], [-1.05, 8.8, 23.0], [-0.49, 2.52, 23.56], [-1.31, 6.4, 23.39], [-13.8, 14.57, 23.7], [1.01, 3.07, 23.8], [-11.99, 10.63, 23.92], [-12.36, 14.84, 24.43], [-11.99, 8.39, 25.1], [-14.27, 9.45, 24.85], [-3.03, 7.93, 24.79], [-13.88, 11.85, 24.76], [-12.09, 13.52, 25.32], [-3.24, 12.53, 7.1], [-6.09, 5.48, 8.14], [-0.18, 1.08, 7.88], [-5.99, 7.81, 7.89], [-8.11, 8.63, 7.94], [-3.34, 11.44, 8.25], [-8.26, 6.3, 8.33], [-3.75, 5.42, 8.68], [-2.16, 11.93, 9.31], [-1.72, 2.62, 9.25], [-2.46, 6.11, 9.4], [2.2, 8.94, 9.58], [-0.17, 9.73, 9.7], [-9.67, 7.7, 9.81], [-3.92, 3.39, 10.09], [-2.1, 5.21, 10.7], [-5.68, 5.25, 10.74], [-3.44, 12.19, 11.46], [-6.06, 7.77, 11.59], [-0.67, 1.0, 11.62], [-1.39, 8.87, 11.64], [-5.89, 6.2, 12.02], [-1.24, 11.36, 12.07], [-2.82, 3.19, 12.33], [-7.14, 5.59, 12.87], [-4.66, 6.22, 13.12], [-4.1, 2.63, 13.18], [-4.57, 8.69, 13.53], [-9.31, 7.8, 13.54], [0.15, 9.84, 13.59], [-2.47, 5.37, 13.75], [-4.34, 3.58, 14.45], [-3.79, 12.38, 14.49], [-5.97, 5.37, 15.19], [-0.39, 1.05, 15.35], [-5.81, 7.8, 15.4], [-8.07, 8.69, 15.41], [-3.55, 11.42, 15.76], [-8.17, 6.22, 15.81], [-3.64, 5.59, 16.06], [-2.29, 12.0, 16.62], [-1.8, 2.58, 16.87], [-2.37, 6.17, 16.93], [2.15, 8.9, 17.28], [-0.12, 9.79, 17.29], [-9.58, 7.74, 17.34], [-4.0, 3.42, 17.5], [-2.13, 5.21, 18.2], [-5.64, 5.21, 18.24], [-3.46, 12.22, 18.94], [-6.07, 7.74, 19.1], [-0.66, 0.99, 19.15], [-1.36, 8.9, 19.16], [-5.88, 6.17, 19.51], [-1.26, 11.37, 19.56], [-2.83, 3.2, 19.81], [-7.11, 5.51, 20.38], [-4.69, 6.27, 20.66], [-4.11, 2.64, 20.69], [-4.47, 8.78, 21.17], [-9.35, 7.8, 20.94], [0.16, 9.87, 21.08], [-2.51, 5.37, 21.34], [-4.38, 3.67, 21.9], [-4.18, 12.59, 22.5], [-5.96, 5.5, 22.72], [-0.44, 1.0, 22.89], [-5.72, 7.9, 23.07], [-8.08, 8.87, 22.89], [-3.36, 11.49, 23.38], [-8.14, 6.47, 23.01], [-3.66, 5.43, 23.85], [-6.3, 3.57, 24.28], [-1.23, 2.23, 25.02], [-2.53, 6.41, 24.48], [2.25, 8.52, 24.65], [0.4, 9.9, 24.35], [-9.73, 7.84, 24.53], [-3.7, 3.16, 25.1], [-1.86, 6.02, 25.93], [-3.75, 3.04, 37.71], [-2.61, 5.42, 37.82], [-15.53, 11.67, 37.41], [-4.8, 6.3, 36.98], [-0.6, 4.17, 36.92], [-1.92, 2.13, 36.3], [0.78, 6.2, 36.22], [-1.67, 7.42, 35.95], [-3.02, 4.57, 35.42], [-0.27, 10.58, 34.98], [2.29, 9.17, 34.67], [-0.59, 5.22, 34.51], [-1.24, 2.86, 33.96], [-5.45, 5.06, 33.9], [-15.89, 10.9, 33.39], [-3.54, 3.48, 33.17], [-2.32, 6.12, 32.81], [1.17, 9.74, 32.44], [0.64, 4.54, 32.05], [-0.6, 1.97, 31.67], [-4.45, 4.95, 31.47], [-15.23, 10.13, 30.95], [-2.49, 3.46, 30.85], [-1.12, 5.48, 30.38], [0.09, 10.27, 30.15], [2.63, 9.09, 29.87], [-0.09, 3.08, 29.41], [1.24, 5.93, 29.08], [-1.21, 7.22, 28.76], [-2.53, 2.47, 28.43], [-1.93, 4.92, 27.88], [-14.71, 11.36, 28.01], [-4.41, 5.51, 27.29], [0.6, 4.22, 27.12], [-0.55, 1.86, 26.92], [-0.06, 6.53, 26.61], [-12.24, 7.43, 37.71], [-11.1, 9.81, 37.82], [-7.04, 7.27, 37.41], [-13.29, 10.69, 36.98], [-9.1, 8.57, 36.92], [-10.41, 6.53, 36.3], [-7.71, 10.59, 36.22], [-10.17, 11.82, 35.95], [-11.51, 8.97, 35.42], [-8.76, 14.98, 34.98], [-6.2, 13.57, 34.67], [-9.08, 9.61, 34.51], [-9.73, 7.26, 33.96], [-13.94, 9.46, 33.9], [-7.39, 6.5, 33.39], [-12.03, 7.88, 33.17], [-10.82, 10.52, 32.81], [-7.33, 14.13, 32.44], [-7.86, 8.94, 32.05], [-9.09, 6.35, 31.68], [-12.92, 9.38, 31.48], [-6.74, 5.71, 30.97], [-10.95, 7.9, 30.87], [-9.58, 9.93, 30.37], [-8.4, 14.73, 30.16], [-5.87, 13.43, 29.84], [-8.6, 7.43, 29.42], [-7.26, 10.28, 29.03], [-9.65, 11.62, 28.58], [-11.04, 6.91, 28.44], [-10.36, 9.31, 27.99], [-6.3, 6.93, 27.9], [-12.6, 10.25, 27.46], [-8.11, 8.5, 27.13], [-9.29, 5.57, 27.15], [-8.64, 10.92, 26.15], [-5.97, 9.63, 37.71], [-4.83, 12.01, 37.82], [-0.77, 9.47, 37.41], [-7.02, 12.89, 36.98], [-2.83, 10.77, 36.92], [-4.14, 8.73, 36.3], [-5.49, 4.0, 36.22], [-7.95, 5.22, 35.95], [-5.24, 11.17, 35.42], [-6.54, 8.38, 34.98], [-3.98, 6.98, 34.67], [-2.81, 11.81, 34.51], [-3.46, 9.46, 33.96], [-7.67, 11.66, 33.9], [-1.12, 8.7, 33.39], [-5.76, 10.07, 33.17], [-4.54, 12.72, 32.81], [-5.1, 7.54, 32.44], [-1.59, 11.14, 32.05], [-2.82, 8.53, 31.67], [-6.66, 11.54, 31.47], [-0.46, 7.91, 31.01], [-4.7, 10.02, 30.84], [-3.35, 12.07, 30.41], [-6.18, 8.05, 30.17], [-3.62, 6.78, 29.82], [-2.31, 9.61, 29.4], [-5.09, 3.68, 28.97], [-7.51, 4.92, 28.69], [-4.69, 8.91, 28.45], [-4.18, 11.39, 28.02], [-0.04, 9.23, 27.81], [-6.5, 12.11, 27.38], [-1.96, 10.7, 27.04], [-2.72, 7.92, 26.94], [-6.82, 4.31, 26.28], [-14.46, 14.03, 37.71], [-13.32, 16.41, 37.82], [-9.26, 13.87, 37.41], [1.47, 8.5, 36.98], [-11.32, 15.16, 36.92], [-12.63, 13.12, 36.3], [-13.99, 8.4, 36.22], [-16.44, 9.62, 35.95], [-13.73, 15.56, 35.42], [-15.03, 12.78, 34.98], [-12.48, 11.37, 34.67], [-11.3, 16.21, 34.51], [-11.95, 13.86, 33.96], [0.83, 7.26, 33.9], [-9.62, 13.09, 33.39], [-14.25, 14.47, 33.17], [-13.04, 17.11, 32.81], [-13.6, 11.94, 32.44], [-10.08, 15.53, 32.05], [-11.29, 12.98, 31.66], [1.86, 7.18, 31.49], [-8.93, 12.35, 30.93], [-13.16, 14.47, 30.9], [-11.81, 16.5, 30.34], [-14.66, 12.5, 30.23], [-12.06, 11.27, 29.88], [-10.79, 14.08, 29.36], [-13.51, 8.28, 29.01], [-16.06, 9.4, 28.65], [-13.2, 13.4, 28.55], [-12.65, 15.81, 27.91], [-8.42, 13.65, 27.82], [2.03, 7.88, 27.56], [-10.13, 15.34, 27.07], [-11.32, 12.69, 26.97], [-15.2, 8.76, 26.32]], "largest_force_eV_per_A": 0.065}, "run_times": ["structure search with the learned potential PET-MAD and D3 (384 atoms): 1,874 s on 16 vCPUs (AMD EPYC).", "r²SCAN+rVV10 potentials and edges of a bulk crystal in our DFT code (32 atoms): 19 s on 16 vCPUs (Intel Xeon).", "HSE06 band edges of a bulk crystal in our DFT code (32 atoms): 12 s on 60 vCPUs (AMD EPYC).", "r²SCAN+rVV10 relaxation of a slab in our DFT code, 3 runs (384 atoms): 2,018 to 3,356 s each on 60 vCPUs (Intel Xeon).", "r²SCAN+rVV10 single point of a slab in our DFT code, 3 runs (384 atoms): 687 to 838 s each on 60 vCPUs (Intel Xeon).", "r²SCAN+rVV10 relaxation of a slab in our DFT code, 4 runs (144 to 240 atoms): 209 to 620 s each on 16 vCPUs (AMD EPYC, Intel Xeon).", "r²SCAN+rVV10 single point of a slab in our DFT code, 4 runs (144 to 240 atoms): 131 to 394 s each on 16 vCPUs (AMD EPYC, Intel Xeon)."]}